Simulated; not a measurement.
{"formula": "Mg3Pt2Ge3", "space_group": "Cmcm", "property": "orbital make-up of the electronic states", "method": {"name": "r²SCAN, with Löwdin's projections of the states", "program": "our DFT code", "known_error": "In our tests on 61 crystals, our DFT code and VASP agreed within 0.05 eV on a centre and 1 point on a share nine times in ten, but another choice of orbitals often changes a share by 10 to 60% of itself, and typically moves a centre by 0.1 eV, or by 0.3 for an early metal's d and 0.7 for a metal's p."}, "notes": ["Our DFT code projects the states on free atoms' orbitals, made orthogonal by Löwdin's method, and our own script averages over energy, so counts and shares are approximate.", "A shell's centre is the mean energy of the middle 80% of its filled states, over all its element's atoms, and its marks are the means around their 10% and 90% points. Its count includes its share of the bonds, so a formally empty shell has one too.", "Energies are from the Fermi level, and states are counted down to −12 eV, or −17 for Ge 4s and Ge 4p. A shell may have gaps between its marks, so its centre is a mean and needn't be a level. Weight in a distant band can pull a mark far out, and the centre too.", "Densities of states are of both spins, and are converged to about 5%, except beside narrow peaks and in dips. Those at the Fermi level are averaged over about 0.1 eV, so beside a steep edge they take in its tail.", "The rest of the states lies in shells that aren't named, such as most elements' outer s, or in no orbital, as between the atoms. Most metals' empty p shells aren't projected on, so their neighbours' counts and shares take in part of that weight.", "These states are calculated without spin–orbit coupling, which would split Pt 5d."], "values": {"filled_shells": {"Pt 5d": {"electrons_per_atom": 9.1, "centre_eV": -4.2, "lower_mark_eV": -5.9, "upper_mark_eV": -2.4}, "Ge 4s": {"electrons_per_atom": 1.6, "centre_eV": -9.1, "lower_mark_eV": -11.5, "upper_mark_eV": -2.9}, "Ge 4p": {"electrons_per_atom": 3.4, "centre_eV": -3.73, "lower_mark_eV": -7.0, "upper_mark_eV": -0.8}}, "states_at_the_fermi_level_per_eV_per_atom": 0.29, "mean_states_per_eV_per_atom_in_ranges_from_the_fermi_level": {"−1.5 to 0 eV": 0.33, "−0.3 to 0 eV": 0.29, "0 to 0.3 eV": 0.3, "0 to 1.5 eV": 0.26}, "shares_at_the_fermi_level_percent": {"Ge 4p": 54, "Pt 5d": 19, "Ge 4s": 5, "the rest": 22}, "states_at_the_fermi_level_per_eV_per_atom_of_its_element": {"Pt 5d": 0.22, "Ge 4s": 0.037, "Ge 4p": 0.42}}, "structure": {"cell": {"a": 4.161, "b": 9.639, "c": 14.197}, "sites": [["Mg", "4c", 0, 0.146, 0.25], ["Mg", "8f", 0, 0.4225, 0.1218], ["Pt", "8f", 0, 0.2913, 0.6076], ["Ge", "4c", 0, 0.8607, 0.25], ["Ge", "8f", 0, 0.1218, 0.0335]], "relaxed_in": "r²SCAN", "starting_structure": "a guess, made by putting other elements into a known structure and scaling its cell"}, "ground_state": {"method": "r²SCAN", "program": "our DFT code", "energy_above_hull_meV_per_atom": 14, "magnetic_order": "none"}, "notes_on_the_results": {"notes": ["Within 1.5 eV of the Fermi level the density of states, per eV and atom and averaged over about 0.1 eV, is highest (0.47) at the lower end of that range. Within 1.5 eV of the Fermi level it is lowest (0.19) at the upper end of that range."]}, "run_times": {"this_property": ["Our DFT code, r²SCAN single point with density of states (16 atoms, 243 k-points, 1,445-point k-mesh for the density of states): 79 s on 16 vCPUs (Intel Xeon)."]}}